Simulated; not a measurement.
{"series": "The size of Fe on a site of Al in crystals with a gap, at the charge +1", "what_changes": "the host", "about": "These values are gathered from the members' own records, and the series may have further members that aren't given here. A pair of members is compared in the methods that have both. The methods disagree on it if two put it in opposite orders, each by more than any stated margin, and it's otherwise too close to tell if one is within that margin. Signs are counted likewise. A percentage is null where the mean size is within the margin. Agreement between methods doesn't show that they're right.", "quantities": [{"quantity": "the relaxation volume with the Fermi level tied to the conduction band's edge, in Å³", "methods_and_checks": ["Plane-wave PAW DFT, from supercells' stresses, with each method on its own lattice. Against measurements, and as a share of their mean size, HSE06 missed the volumes of 12 dopants in Si, Ge, GaAs and diamond by 20% on average, the pressure shifts of 16 levels in Si, Ge, GaAs and InP by 19%, and the traceless dipoles of 6 defects in Si and diamond by 26%, with every clear sign right. Most of those levels' shifts are largely the band's own. No other host was checked, and so no oxide or nitride."], "members": [{"member": "rhombohedral LaAlO3", "HSE06": -1.5, "DD-r²SCAN": -1.4, "r²SCAN": -0.9}, {"member": "wurtzite AlN", "HSE06": 8.3, "DD-r²SCAN": 8.8, "r²SCAN": 8.0}, {"member": "α-Al2O3", "HSE06": 8.7, "DD-r²SCAN": 8.5, "r²SCAN": 8.7}], "agreement": {"margin": 0.7, "all methods": {"on_each_member's_sign": {"agree": 3, "disagree": 0}, "on_each_pair's_order": {"agree": 2, "disagree": 0, "too_close_to_tell": 1}}, "DD-r²SCAN against HSE06": {"on_each_member's_sign": {"agree": 3, "disagree": 0}, "on_each_pair's_order": {"agree": 2, "disagree": 0, "too_close_to_tell": 1}, "mean_difference": 0.133, "mean_absolute_difference_as_percent_of_the_mean_size": 4.3, "mean_absolute_difference_in_changes_between_members_as_percent_of_their_mean_size": 6.9}, "r²SCAN against HSE06": {"on_each_member's_sign": {"agree": 3, "disagree": 0}, "on_each_pair's_order": {"agree": 2, "disagree": 0, "too_close_to_tell": 1}, "mean_difference": 0.1, "mean_absolute_difference_as_percent_of_the_mean_size": 4.9, "mean_absolute_difference_in_changes_between_members_as_percent_of_their_mean_size": 8.8}}}]}